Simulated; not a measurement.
{"material": "Fddd TiSi₂(111) on P4₂/mnm Bi₂MgO₆(100)", "family": "metals on semiconductors and insulators", "design": {"substrate": "Bi2MgO6", "film": "TiSi2", "fit": 1}, "method": "One abrupt interface between two stoichiometric slabs in vacuum, at 0 K, with the film strained to the substrate. Indices are on the axes of each space group's standard setting. Each crystal was relaxed beforehand in r²SCAN+rVV10 in VASP. The learned potential PET-MAD ranked its faces and endings, and with D3 chose the arrangement, and but for magnetic metals and some other magnets set the film's thinning and inner displacements and each slab's far face, which DFT holds as they are. r²SCAN+rVV10 in our DFT code (PAW, 480 eV, dipole correction) relaxed up to 6 Å on each side of the interface, and the same atoms of each slab alone, for up to three pairs of endings. The values are those of the pair with the highest work of separation less the cost of its two cuts, which is the potential's less what the bare slabs gain in DFT. Band edges are those of the unstrained bulk crystals in HSE06, plus any spin–orbit shift from r²SCAN in VASP, lined up by the atoms' potentials in each slab's middle, and followed to the interface along any field there.", "check_against_measurements": {"summary": "The barriers were compared with published measurements on 249 pairs, whatever face was measured and with a pair's two barriers related by its measured gap, and were 0.45 eV off for electrons and 0.53 for holes (root mean square), with the largest misses on wide gaps. Their differences between two substrates under one metal beat predicting none, though for electrons only narrowly without the gaps of over 5 eV, but those between two metals on one substrate didn't: they were 0.44 eV off against 0.38, though 70% of those measured at 0.2 eV or more had the right sign. The works were compared with those of 62 pairs, mostly from liquid drops on ceramics or glass and then raised by 28% (the median by which the solid metals' calculated surface energies exceed their liquids' measured surface tensions), and were 0.76 J/m² too high on average, most of all on nitrides, SiC and diamond, and their differences were worse than predicting none (1.04 against 0.54 J/m²). The dipole is unchecked. Where two metals' barriers were calculated to differ by 0.65 eV or more, the measured difference was typically a third of that, so a ranking of metals is the calculation's, and may not hold in real contacts. The 25 electron barriers that were calculated at 0.6 eV or less, with 1.5 eV or more for holes, were 0.5 eV too low on average. About a fifth of the library was added after this comparison: most of its magnets, ordered alloys and semimetals, every crystal of over 24 atoms, and those with Pr, Nd or a noble gas. Eleven electron barriers with those metals, seven of them Cr's, were then 0.77 eV off, or 0.43 without Cr on BN, which was 2.2 eV too low. Three more were stopped unfinished.", "properties": {"electron barrier": {"bar": "missed, with an error in a change of substrate of 0.63 eV, against a bar of 0.40 and 1.31 for predicting no change", "least_change_taken_as_resolved": "0.65 eV"}, "hole barrier": {"bar": "missed, with an error in a change of substrate of 0.80 eV, against a bar of 0.40 and 1.71 for predicting no change", "least_change_taken_as_resolved": "0.8 eV"}}, "failed": {"a barrier's change between two metals on one substrate": "an error of 0.44 eV, against a bar of 0.40 and 0.38 for predicting no change", "work of separation": "an error in a change of 1.04 J/m², against a bar of 0.45 and 0.54 for predicting no change"}}, "known_limit": "Against measurements of liquid metals on crystals with a gap, this method's works of separation did worse than predicting no change. They are those of ideal, clean faces, and can be many times the measured ones, above all on diamond, SiC and nitrides.", "warnings": ["Spin–orbit coupling may close or invert Bi₂MgO₆'s gap, which these edges don't allow for, so they may be out by a few tenths of an eV.", "Nothing tests how far the two crystals would react in time, or whether this interface could be grown. Other faces, endings or oxygen contents can give very different values."], "caution": "Some of these results are doubtful; see the notes after them.", "substrate": {"formula": "Bi2MgO6", "space_group": "P4_2/mnm", "lattice_lengths_A": [4.826, 4.826, 9.764], "face": "(100)", "cells_in_the_ending": 1, "outer_planes_before_relaxing": "O, O₂ at 0.5 Å, Bi₂Mg at 1.5 Å, O₃ at 2.4 Å (the cut goes through a plane of O₃, and leaves it partly filled, with O)", "on_the_relaxed_bare_face": "each element's outermost atom lies at a depth of 0.0 Å for O, 1.9 Å for Bi and 2.4 Å for Mg", "hse06_gap_eV": 1.07, "r2scan_rvv10_gap_without_spin_orbit_coupling_eV": 0.1, "spin_orbit_coupling_included": true, "bare_ionisation_energy_eV": 7.37, "bare_electron_affinity_eV": 6.3}, "film": {"formula": "TiSi2", "space_group": "Fddd", "lattice_lengths_A": [4.777, 8.226, 8.508], "face": "(111)", "cells_in_the_ending": 1, "outer_planes_before_relaxing": "Si, Si at 0.9 Å, Ti at 1.3 Å, Ti at 2.2 Å (the cut goes through a plane of Si₂, and leaves it partly filled, with Si)", "on_the_relaxed_bare_face": "each element's outermost atom lies at a depth of 0.0 Å for Si and 0.9 Å for Ti", "note": "The lattice lengths are the unstrained crystal's, and the bare levels the strained film's.", "bare_work_function_eV": 4.59}, "fit": "4 cells of TiSi₂(111) on 2 of Bi₂MgO₆(100), with [1-10] along [010], in 94.2 Å² and 276 atoms; the film is strained by +3.2% and +1.5% in the plane and −0.9% along its normal", "values": {"electron_barrier_eV": -1.08, "hole_barrier_eV": 2.15, "work_of_separation_J_per_m2": 4.2, "shortest_distance_across_A": 1.61, "interface_dipole_eV": -0.62}, "standard_errors": {"electron_barrier_eV": 1.08, "hole_barrier_eV": 1.08, "interface_dipole_eV": 1.08}, "definitions": {"electron_barrier_eV": "The substrate's conduction edge less the Fermi level.", "hole_barrier_eV": "The Fermi level less the substrate's valence edge.", "work_of_separation_J_per_m2": "The energy to part the interface into two relaxed slabs, with the film still strained.", "shortest_distance_across_A": "The shortest distance between an atom of the substrate and one of the film.", "interface_dipole_eV": "How far joining raises the film's levels against the substrate's, from where a common vacuum level puts them.", "standard_errors": "Rough allowances for tied endings, a field in a slab, charge in r²SCAN's bands or a semimetal's gap on the k-mesh. They aren't statistical, and leave out the method's own error."}, "search": ["the learned potential PET-MAD, with D3's dispersion, relaxed 48 placings of 2 pairs of endings, and has a work of separation of 4.45 J/m² for this one", "Bi₂MgO₆ ends, before relaxing and in one cell of its face, in O, O₂ at 0.5 Å, Bi₂Mg at 1.5 Å, O₃ at 2.4 Å (the cut goes through a plane of O₃, and leaves it partly filled, with O)", "TiSi₂ ends, before relaxing and in one cell of its face, in Si, Si at 0.9 Å, Ti at 1.3 Å, Ti at 2.2 Å (the cut goes through a plane of Si₂, and leaves it partly filled, with Si)"], "other_endings": ["in the same DFT with Bi₂MgO₆ ending in O₃, Bi₂Mg at 1.0 Å, O₃ at 1.9 Å, O₃ at 2.4 Å, which ranks 0.23 J/m² behind: electron barrier −1.06 eV, hole barrier 2.13 eV, dipole −2.23 eV and work of separation 4.04 J/m², with a bare ionisation energy of 8.95 eV for Bi₂MgO₆ and Si–O nearest across (its joined cell's furthest atom, of O, moved 2.35 Å; less sure, for charge in r²SCAN's own bands, a negative barrier, a rearranged joined cell and the start of a reaction or of mixing)"], "bonding": "shortest distance across 1.61 Å (Si–O, the film's atom first); contacts within 1.17 times their covalent radii and 0.7 Å of both atoms' shortest: Si–O 7.4 per nm² at 1.61–1.71 Å, Ti–O 8.5 per nm² at 1.90–2.23 Å", "structure": {"cell_A": [[4.826, 0.0, 0.0], [0.0, 19.527, 0.0], [0.0, 0.0, 53.76]], "symbols": "O O O Bi Bi Mg O O O O O O Bi Bi Mg O O O O O O Bi Bi Mg O O O O O O Bi Bi Mg O O O O O O Bi Bi Mg O O O O O O Bi Bi Mg O O O O O O Bi Bi Mg O O O O O O Bi Bi Mg O O O O O O Bi Bi Mg O O O O O O Bi Bi Mg O O O O O O Bi Bi Mg O O O O O O Bi Bi Mg O O O O O O Bi Bi Mg O O O O O O Bi Bi Mg O O O O O O Bi Bi Mg O O O O O O Bi Bi Mg O O O O O O Bi Bi Mg O O O O O O Bi Bi Mg O O O O O O Bi Bi Mg O O O O O O Bi Bi Mg O O O Si Si Ti Ti Si Si Si Si Ti Ti Si Si Si Si Ti Ti Si Si Si Si Ti Ti Si Si Si Si Ti Ti Si Si Si Si Ti Ti Si Si Si Si Ti Ti Si Si Si Si Ti Ti Si Si Si Si Ti Ti Si Si Si Si Ti Ti Si Si Si Si Ti Ti Si Si Si Si Ti Ti Si Si Si Si Ti Ti Si Si Si Si Ti Ti Si Si Si Si Ti Ti Si Si Si Si Ti Ti Si Si", "substrate_atoms": 180, "positions_from_the_learned_potential_A": [[0.42, 8.37, 7.04], [4.3, 18.93, 7.4], [2.98, 6.19, 7.6], [2.46, 1.63, 8.58], [2.43, 7.95, 8.46], [2.33, 4.99, 8.99], [1.44, 3.27, 9.37], [1.4, 6.55, 9.64], [1.54, 19.53, 9.45], [3.93, 4.83, 10.09], [3.86, 8.11, 10.05], [3.96, 1.64, 10.02], [4.79, 6.55, 11.09], [0.04, 3.24, 11.07], [0.01, 19.5, 10.98], [0.98, 1.6, 11.9], [0.89, 8.17, 12.01], [1.0, 4.88, 11.95], [3.35, 0.0, 12.48], [3.3, 6.48, 12.52], [3.34, 3.26, 12.5], [2.41, 1.63, 13.47], [2.41, 8.14, 13.47], [2.41, 4.88, 13.47], [1.49, 3.27, 14.4], [1.49, 6.49, 14.4], [1.46, 0.0, 14.42], [3.87, 4.88, 14.93], [3.9, 8.15, 14.96], [3.9, 1.61, 14.96], [0.0, 6.51, 15.88], [0.0, 3.25, 15.88], [0.0, 0.0, 15.88], [0.93, 1.61, 16.81], [0.93, 8.15, 16.81], [0.95, 4.88, 16.84], [3.37, 0.0, 17.34], [3.34, 6.49, 17.37], [3.34, 3.27, 17.37], [2.41, 1.63, 18.29], [2.41, 8.14, 18.29], [2.41, 4.88, 18.29], [1.49, 3.27, 19.22], [1.49, 6.49, 19.22], [1.46, 0.0, 19.25], [3.87, 4.88, 19.75], [3.9, 8.15, 19.78], [3.9, 1.61, 19.78], [0.0, 6.51, 20.71], [0.0, 3.25, 20.71], [0.0, 0.0, 20.71], [0.93, 1.61, 21.63], [0.93, 8.15, 21.63], [0.95, 4.88, 21.66], [3.37, 0.0, 22.17], [3.34, 6.49, 22.19], [3.34, 3.27, 22.19], [2.41, 1.63, 23.12], [2.41, 8.14, 23.12], [2.41, 4.88, 23.12], [1.49, 3.27, 24.05], [1.49, 6.49, 24.05], [1.46, 0.0, 24.08], [3.87, 4.88, 24.58], [3.9, 8.15, 24.61], [3.9, 1.61, 24.61], [0.0, 6.51, 25.53], [0.0, 3.25, 25.53], [0.0, 0.0, 25.53], [0.89, 1.59, 26.53], [0.9, 8.17, 26.52], [0.94, 4.88, 26.54], [3.5, 19.52, 27.25], [3.4, 6.48, 27.13], [3.38, 3.27, 27.12], [2.39, 1.65, 27.95], [2.41, 8.12, 27.9], [2.41, 4.88, 27.97], [1.45, 3.28, 28.94], [1.47, 6.5, 28.95], [1.48, 19.52, 29.06], [3.8, 4.87, 29.67], [3.73, 8.13, 29.6], [3.73, 1.69, 29.65], [0.0, 6.56, 30.4], [0.03, 3.22, 30.45], [4.56, 19.52, 29.94], [0.02, 19.36, 31.95], [3.62, 2.78, 33.29], [2.42, 0.67, 32.4], [0.42, 18.13, 7.04], [4.3, 9.17, 7.4], [2.98, 15.96, 7.6], [2.46, 11.39, 8.58], [2.43, 17.72, 8.46], [2.33, 14.76, 8.99], [1.44, 13.04, 9.37], [1.4, 16.31, 9.64], [1.54, 9.76, 9.45], [3.93, 14.6, 10.09], [3.86, 17.88, 10.05], [3.96, 11.4, 10.02], [4.79, 16.31, 11.09], [0.04, 13.01, 11.07], [0.01, 9.74, 10.98], [0.98, 11.36, 11.9], [0.89, 17.94, 12.01], [1.0, 14.64, 11.95], [3.35, 9.77, 12.48], [3.3, 16.24, 12.52], [3.34, 13.02, 12.5], [2.41, 11.39, 13.47], [2.41, 17.9, 13.47], [2.41, 14.65, 13.47], [1.49, 13.04, 14.4], [1.49, 16.25, 14.4], [1.46, 9.76, 14.42], [3.87, 14.65, 14.93], [3.9, 17.92, 14.96], [3.9, 11.37, 14.96], [0.0, 16.27, 15.88], [0.0, 13.02, 15.88], [0.0, 9.76, 15.88], [0.93, 11.37, 16.81], [0.93, 17.92, 16.81], [0.95, 14.65, 16.84], [3.37, 9.76, 17.34], [3.34, 16.25, 17.37], [3.34, 13.04, 17.37], [2.41, 11.39, 18.29], [2.41, 17.9, 18.29], [2.41, 14.65, 18.29], [1.49, 13.04, 19.22], [1.49, 16.25, 19.22], [1.46, 9.76, 19.25], [3.87, 14.65, 19.75], [3.9, 17.92, 19.78], [3.9, 11.37, 19.78], [0.0, 16.27, 20.71], [0.0, 13.02, 20.71], [0.0, 9.76, 20.71], [0.93, 11.37, 21.63], [0.93, 17.92, 21.63], [0.95, 14.65, 21.66], [3.37, 9.76, 22.17], [3.34, 16.25, 22.19], [3.34, 13.04, 22.19], [2.41, 11.39, 23.12], [2.41, 17.9, 23.12], [2.41, 14.65, 23.12], [1.49, 13.04, 24.05], [1.49, 16.25, 24.05], [1.46, 9.76, 24.08], [3.87, 14.65, 24.58], [3.9, 17.92, 24.61], [3.9, 11.37, 24.61], [0.0, 16.27, 25.53], [0.0, 13.02, 25.53], [0.0, 9.76, 25.53], [0.93, 11.36, 26.51], [0.9, 17.93, 26.53], [0.94, 14.65, 26.54], [3.51, 9.77, 27.17], [3.39, 16.25, 27.13], [3.42, 13.07, 27.12], [2.43, 11.43, 27.92], [2.38, 17.86, 27.96], [2.41, 14.65, 27.99], [1.49, 13.04, 28.92], [1.44, 16.24, 28.97], [1.53, 9.79, 28.96], [3.83, 14.63, 29.73], [3.7, 17.83, 29.67], [3.8, 11.45, 29.61], [0.02, 16.31, 30.5], [0.09, 12.97, 30.45], [4.69, 9.77, 29.92], [0.28, 9.36, 31.84], [4.02, 12.8, 33.18], [2.65, 10.02, 32.33], [1.4, 2.91, 46.72], [3.7, 5.82, 46.13], [2.57, 8.18, 45.83], [1.36, 5.31, 45.01], [0.12, 7.61, 44.4], [3.74, 4.69, 43.68], [2.63, 7.0, 43.43], [1.44, 4.16, 42.44], [0.17, 6.39, 42.16], [2.58, 8.38, 41.23], [2.57, 5.79, 40.93], [0.14, 7.75, 40.0], [0.23, 5.18, 39.74], [2.63, 7.15, 38.8], [2.62, 4.54, 38.51], [0.22, 6.55, 37.58], [0.16, 3.9, 37.35], [2.58, 5.93, 36.33], [1.5, 8.25, 36.06], [0.28, 5.27, 35.39], [3.92, 7.55, 34.77], [2.76, 4.63, 33.97], [1.65, 7.03, 33.77], [0.38, 5.19, 33.05], [0.19, 7.79, 46.72], [2.5, 10.7, 46.13], [1.37, 13.06, 45.83], [0.16, 10.19, 45.01], [3.74, 12.49, 44.4], [2.53, 9.57, 43.68], [1.43, 11.88, 43.43], [0.23, 9.04, 42.44], [3.79, 11.27, 42.16], [1.38, 13.27, 41.23], [1.36, 10.67, 40.93], [3.76, 12.63, 40.0], [3.85, 10.07, 39.74], [1.43, 12.03, 38.8], [1.41, 9.43, 38.51], [3.81, 11.39, 37.56], [3.8, 8.79, 37.27], [1.4, 10.78, 36.33], [0.28, 13.18, 36.14], [3.81, 10.13, 35.16], [2.67, 12.55, 34.82], [1.41, 9.6, 33.71], [0.31, 11.84, 34.03], [3.81, 8.97, 32.72], [3.81, 12.67, 46.72], [1.29, 15.59, 46.13], [0.16, 17.94, 45.83], [3.78, 15.07, 45.01], [2.53, 17.37, 44.4], [1.33, 14.45, 43.68], [0.22, 16.76, 43.43], [3.85, 13.92, 42.44], [2.59, 16.15, 42.16], [0.17, 18.15, 41.23], [0.16, 15.55, 40.93], [2.55, 17.51, 40.0], [2.65, 14.95, 39.74], [0.22, 16.91, 38.8], [0.21, 14.31, 38.51], [2.59, 16.31, 37.57], [2.55, 13.66, 37.32], [0.09, 15.73, 36.32], [3.86, 18.04, 36.09], [2.61, 15.08, 35.33], [1.38, 17.38, 34.71], [0.05, 14.47, 33.97], [3.82, 16.81, 33.76], [2.27, 15.2, 32.97], [2.61, 17.55, 46.72], [0.08, 0.94, 46.13], [3.78, 3.3, 45.83], [2.57, 0.43, 45.01], [1.32, 2.73, 44.4], [0.12, 19.33, 43.68], [3.84, 2.11, 43.43], [2.65, 18.8, 42.44], [1.38, 1.51, 42.16], [3.79, 3.5, 41.23], [3.78, 0.91, 40.93], [1.35, 2.87, 40.0], [1.44, 0.3, 39.74], [3.84, 2.27, 38.8], [3.82, 19.19, 38.51], [1.38, 1.63, 37.56], [1.35, 18.56, 37.26], [3.76, 1.05, 36.3], [2.67, 3.38, 36.16], [1.4, 0.42, 35.2], [0.19, 2.77, 34.82], [3.85, 19.34, 33.84], [2.17, 1.98, 33.47], [1.37, 18.87, 32.7]], "relaxed_positions_A": [[0.42, 8.37, 7.04], [4.3, 18.93, 7.4], [2.98, 6.19, 7.6], [2.46, 1.63, 8.58], [2.43, 7.95, 8.46], [2.33, 4.99, 8.99], [1.44, 3.27, 9.37], [1.4, 6.55, 9.64], [1.54, 19.53, 9.45], [3.93, 4.83, 10.09], [3.86, 8.11, 10.05], [3.96, 1.64, 10.02], [4.79, 6.55, 11.09], [0.04, 3.24, 11.07], [0.01, 19.5, 10.98], [0.98, 1.6, 11.9], [0.89, 8.17, 12.01], [1.0, 4.88, 11.95], [3.35, 0.0, 12.48], [3.3, 6.48, 12.52], [3.34, 3.26, 12.5], [2.41, 1.63, 13.47], [2.41, 8.14, 13.47], [2.41, 4.88, 13.47], [1.49, 3.27, 14.4], [1.49, 6.49, 14.4], [1.46, 0.0, 14.42], [3.87, 4.88, 14.93], [3.9, 8.15, 14.96], [3.9, 1.61, 14.96], [0.0, 6.51, 15.88], [0.0, 3.25, 15.88], [0.0, 0.0, 15.88], [0.93, 1.61, 16.81], [0.93, 8.15, 16.81], [0.95, 4.88, 16.84], [3.37, 0.0, 17.34], [3.34, 6.49, 17.37], [3.34, 3.27, 17.37], [2.41, 1.63, 18.29], [2.41, 8.14, 18.29], [2.41, 4.88, 18.29], [1.49, 3.27, 19.22], [1.49, 6.49, 19.22], [1.46, 0.0, 19.25], [3.87, 4.88, 19.75], [3.9, 8.15, 19.78], [3.9, 1.61, 19.78], [0.0, 6.51, 20.71], [0.0, 3.25, 20.71], [0.0, 0.0, 20.71], [0.93, 1.61, 21.63], [0.93, 8.15, 21.63], [0.95, 4.88, 21.66], [3.37, 0.0, 22.17], [3.34, 6.49, 22.19], [3.34, 3.27, 22.19], [2.41, 1.63, 23.12], [2.41, 8.14, 23.12], [2.41, 4.88, 23.12], [1.49, 3.27, 24.05], [1.49, 6.49, 24.05], [1.46, 0.0, 24.08], [3.87, 4.88, 24.58], [3.9, 8.15, 24.61], [3.9, 1.61, 24.61], [0.0, 6.51, 25.53], [0.0, 3.25, 25.53], [0.0, 0.0, 25.53], [0.9, 1.6, 26.51], [0.92, 8.17, 26.48], [0.96, 4.88, 26.52], [3.48, 19.53, 27.23], [3.42, 6.48, 27.11], [3.38, 3.28, 27.11], [2.38, 1.66, 27.97], [2.42, 8.13, 27.89], [2.43, 4.87, 27.97], [1.45, 3.31, 28.97], [1.48, 6.49, 28.89], [1.47, 19.53, 29.08], [3.82, 4.87, 29.68], [3.74, 8.12, 29.58], [3.74, 1.7, 29.66], [0.05, 6.57, 30.37], [0.03, 3.23, 30.49], [4.55, 19.52, 29.98], [-0.04, 19.34, 32.0], [3.6, 2.78, 33.3], [2.36, 0.67, 32.43], [0.42, 18.13, 7.04], [4.3, 9.17, 7.4], [2.98, 15.96, 7.6], [2.46, 11.39, 8.58], [2.43, 17.72, 8.46], [2.33, 14.76, 8.99], [1.44, 13.04, 9.37], [1.4, 16.31, 9.64], [1.54, 9.76, 9.45], [3.93, 14.6, 10.09], [3.86, 17.88, 10.05], [3.96, 11.4, 10.02], [4.79, 16.31, 11.09], [0.04, 13.01, 11.07], [0.01, 9.74, 10.98], [0.98, 11.36, 11.9], [0.89, 17.94, 12.01], [1.0, 14.64, 11.95], [3.35, 9.77, 12.48], [3.3, 16.24, 12.52], [3.34, 13.02, 12.5], [2.41, 11.39, 13.47], [2.41, 17.9, 13.47], [2.41, 14.65, 13.47], [1.49, 13.04, 14.4], [1.49, 16.25, 14.4], [1.46, 9.76, 14.42], [3.87, 14.65, 14.93], [3.9, 17.92, 14.96], [3.9, 11.37, 14.96], [0.0, 16.27, 15.88], [0.0, 13.02, 15.88], [0.0, 9.76, 15.88], [0.93, 11.37, 16.81], [0.93, 17.92, 16.81], [0.95, 14.65, 16.84], [3.37, 9.76, 17.34], [3.34, 16.25, 17.37], [3.34, 13.04, 17.37], [2.41, 11.39, 18.29], [2.41, 17.9, 18.29], [2.41, 14.65, 18.29], [1.49, 13.04, 19.22], [1.49, 16.25, 19.22], [1.46, 9.76, 19.25], [3.87, 14.65, 19.75], [3.9, 17.92, 19.78], [3.9, 11.37, 19.78], [0.0, 16.27, 20.71], [0.0, 13.02, 20.71], [0.0, 9.76, 20.71], [0.93, 11.37, 21.63], [0.93, 17.92, 21.63], [0.95, 14.65, 21.66], [3.37, 9.76, 22.17], [3.34, 16.25, 22.19], [3.34, 13.04, 22.19], [2.41, 11.39, 23.12], [2.41, 17.9, 23.12], [2.41, 14.65, 23.12], [1.49, 13.04, 24.05], [1.49, 16.25, 24.05], [1.46, 9.76, 24.08], [3.87, 14.65, 24.58], [3.9, 17.92, 24.61], [3.9, 11.37, 24.61], [0.0, 16.27, 25.53], [0.0, 13.02, 25.53], [0.0, 9.76, 25.53], [0.93, 11.37, 26.49], [0.9, 17.93, 26.51], [0.96, 14.65, 26.52], [3.5, 9.78, 27.15], [3.39, 16.24, 27.11], [3.41, 13.07, 27.11], [2.43, 11.44, 27.93], [2.38, 17.86, 27.96], [2.43, 14.65, 27.98], [1.5, 13.06, 28.93], [1.45, 16.22, 28.98], [1.52, 9.78, 28.95], [3.85, 14.62, 29.72], [3.73, 17.82, 29.65], [3.83, 11.45, 29.61], [0.04, 16.3, 30.5], [0.1, 12.98, 30.47], [4.69, 9.77, 29.95], [0.37, 9.23, 31.82], [4.01, 12.71, 33.18], [2.76, 9.97, 32.29], [1.39, 2.95, 46.79], [3.7, 5.87, 46.19], [2.57, 8.23, 45.9], [1.36, 5.35, 45.07], [0.11, 7.65, 44.46], [3.73, 4.73, 43.74], [2.63, 7.04, 43.5], [1.43, 4.2, 42.51], [0.17, 6.43, 42.22], [2.58, 8.43, 41.29], [2.56, 5.83, 41.0], [0.13, 7.79, 40.06], [0.23, 5.23, 39.8], [2.63, 7.19, 38.86], [2.61, 4.59, 38.57], [0.21, 6.57, 37.62], [0.17, 3.92, 37.42], [2.55, 5.95, 36.37], [1.48, 8.28, 36.12], [0.25, 5.25, 35.43], [3.91, 7.56, 34.8], [2.67, 4.58, 34.02], [1.59, 7.0, 33.92], [0.25, 5.27, 33.11], [0.19, 7.83, 46.79], [2.49, 10.75, 46.19], [1.36, 13.11, 45.9], [0.15, 10.23, 45.07], [3.73, 12.53, 44.46], [2.53, 9.62, 43.74], [1.42, 11.92, 43.5], [0.23, 9.08, 42.51], [3.79, 11.31, 42.22], [1.37, 13.31, 41.29], [1.36, 10.72, 41.0], [3.75, 12.67, 40.06], [3.85, 10.11, 39.8], [1.42, 12.07, 38.86], [1.41, 9.47, 38.57], [3.82, 11.42, 37.61], [3.82, 8.84, 37.31], [1.42, 10.83, 36.38], [0.27, 13.16, 36.19], [3.83, 10.15, 35.18], [2.67, 12.53, 34.82], [1.52, 9.61, 33.68], [0.34, 11.81, 34.0], [3.92, 8.95, 32.76], [3.81, 12.72, 46.79], [1.28, 15.63, 46.19], [0.15, 17.99, 45.9], [3.77, 15.12, 45.07], [2.52, 17.42, 44.46], [1.32, 14.5, 43.74], [0.22, 16.8, 43.5], [3.85, 13.96, 42.51], [2.58, 16.2, 42.22], [0.16, 18.19, 41.29], [0.15, 15.6, 41.0], [2.55, 17.56, 40.06], [2.64, 14.99, 39.8], [0.21, 16.96, 38.86], [0.2, 14.35, 38.57], [2.6, 16.33, 37.62], [2.56, 13.7, 37.38], [0.12, 15.74, 36.36], [3.87, 18.06, 36.14], [2.61, 15.06, 35.36], [1.44, 17.38, 34.73], [0.06, 14.4, 34.01], [3.87, 16.75, 33.89], [2.28, 15.2, 33.01], [2.6, 17.6, 46.79], [0.08, 0.98, 46.19], [3.77, 3.34, 45.9], [2.56, 0.47, 45.07], [1.32, 2.77, 44.46], [0.11, 19.38, 43.74], [3.83, 2.16, 43.5], [2.64, 18.85, 42.51], [1.37, 1.55, 42.22], [3.78, 3.55, 41.29], [3.77, 0.95, 41.0], [1.34, 2.91, 40.06], [1.43, 0.35, 39.8], [3.83, 2.31, 38.86], [3.82, 19.23, 38.57], [1.38, 1.66, 37.63], [1.38, 18.59, 37.31], [3.75, 1.07, 36.35], [2.62, 3.36, 36.2], [1.4, 0.44, 35.23], [0.19, 2.77, 34.84], [3.82, 19.29, 33.85], [2.17, 1.97, 33.51], [1.34, 18.85, 32.73]], "largest_force_eV_per_A": 0.048}, "notes_on_the_results": {"warnings": ["Alone, the slab of Bi₂MgO₆ has states deep in its gap, as a face that isn't fully reconstructed does. Its bare levels, the dipole and the work may therefore be far from a real surface's, and so may the line-up where the crystals hardly bond.", "The Fermi level has reached r²SCAN's own conduction band, whose carriers hold it back, so the barriers are less sure. The edges are read just behind the relaxed atoms.", "A negative barrier's size isn't reliable, since the edges were corrected after the charge had settled, and the k-mesh misses the band's extremum. It means that there is little or no barrier, and that the other is about the gap.", "The joined cell has rearranged, moving an atom of O in Bi₂MgO₆ by 3.6 Å and an atom of Si in TiSi₂ by 1.4 Å, and another search could end elsewhere.", "The crystals have begun to react or mix, and the values include that. These atoms have lost at least half of their shortest bonds to their own crystal, and are bonded to the other: 4 O of Bi₂MgO₆ (from Bi to Si).", "Alone, the slab of Bi₂MgO₆ has rearranged, moving an atom of O by 3.4 Å, much as in the joined cell. Its bare levels are that slab's, and the work is measured against it."]}, "run_times": ["structure search with the learned potential PET-MAD and D3 (276 atoms): 1,334 s on 16 vCPUs (AMD EPYC).", "r²SCAN+rVV10 potentials and edges of a bulk crystal in our DFT code (18 atoms): 6 s on 16 vCPUs (AMD EPYC).", "HSE06 band edges of a bulk crystal in our DFT code (18 atoms): 12 s on 16 vCPUs (AMD EPYC).", "r²SCAN+rVV10 relaxation of a slab in our DFT code, 6 runs (96 to 276 atoms): 166 to 4,037 s each on 16 vCPUs (Intel Xeon).", "r²SCAN+rVV10 single point of a slab in our DFT code, 2 runs (276 atoms): 454 to 705 s each on 60 vCPUs (Intel Xeon).", "r²SCAN+rVV10 single point of a slab in our DFT code, 3 runs (96 to 180 atoms): 130 to 758 s each on 16 vCPUs (Intel Xeon)."]}